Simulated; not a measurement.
{"material": "Cm B₄C(010) on R-3 Zn₂SiO₄(11-20)", "family": "junctions of semiconductors and insulators", "design": {"substrate": "Zn2SiO4", "film": "B4C", "fit": 1}, "method": "One abrupt interface between two stoichiometric slabs in vacuum, at 0 K, with the film strained to the substrate. Indices are on the axes of each space group's standard setting. Each crystal was relaxed beforehand in r²SCAN+rVV10 in VASP. The learned potential PET-MAD ranked its faces and endings, and with D3 chose the arrangement, and but for magnetic metals and some other magnets set the film's thinning and inner displacements and each slab's far face, which DFT holds as they are. r²SCAN+rVV10 in our DFT code (PAW, 480 eV, dipole correction) relaxed up to 6 Å on each side of the interface, and the same atoms of each slab alone, for up to three pairs of endings. The values are those of the pair with the highest work of separation less the cost of its two cuts, which is the potential's less what the bare slabs gain in DFT. Band edges are those of the unstrained bulk crystals in HSE06, plus any spin–orbit shift from r²SCAN in VASP, lined up by the atoms' potentials in each slab's middle, and followed to the interface along any field there.", "check_against_measurements": {"summary": "The valence offsets were compared with published measurements on 103 pairs, whatever face was measured, and the conduction offsets on 40, many of them derived from measured gaps. They were 0.91 and 0.93 eV off (root mean square). Half of the valence offsets were within 0.38 eV, but 19 missed by over 1 eV, and the worst by 3.9 eV. Sorted afterwards, those with a face that is said to be made neutral by a partly filled plane, or with a warning of a field, did no better than predicting no change, and those with a gap of over 6 eV were about 1.2 eV off. The work and the dipole are unchecked. About a fifth of the library was added after this comparison: most of its magnets, ordered alloys and semimetals, every crystal of over 24 atoms, and those with Pr, Nd or a noble gas.", "properties": {"valence offset": {"bar": "missed, with a mean error in a change of 0.92 eV, against a bar of 0.35 and 1.76 for predicting no change", "least_change_taken_as_resolved": "0.95 eV"}, "conduction offset": {"bar": "missed, with a mean error in a change of 0.70 eV, against a bar of 0.35 and 1.42 for predicting no change", "least_change_taken_as_resolved": "0.95 eV"}}}, "warnings": ["Only those faces of Zn₂SiO₄ that have small cells were tried, so it may have one of lower energy.", "B₄C is a small ordered cell, which stands for a crystal whose mixed atoms are usually disordered. Its gap and band edges may differ from a random one's by a few tenths of an eV.", "Real boron carbide's gap is much narrower than any ordered cell's.", "Nothing tests how far the two crystals would react in time, or whether this interface could be grown. Other faces, endings or oxygen contents can give very different values."], "caution": "Some of these results are doubtful; see the notes after them.", "substrate": {"formula": "Zn2SiO4", "space_group": "R-3", "lattice_lengths_A": [13.916, 13.916, 9.281], "face": "(11-20)", "cells_in_the_ending": 1, "outer_planes_before_relaxing": "O, O₂ at 0.4 Å, Zn₂Si at 1.2 Å, Zn₂Si at 1.6 Å", "on_the_relaxed_bare_face": "each element's outermost atom lies at a depth of 0.0 Å for O, 0.8 Å for Zn and 0.9 Å for Si", "hse06_gap_eV": 4.85, "r2scan_rvv10_gap_without_spin_orbit_coupling_eV": 3.43, "spin_orbit_coupling_included": true, "bare_ionisation_energy_eV": 9.25, "bare_electron_affinity_eV": 4.4}, "film": {"formula": "B4C", "space_group": "Cm", "lattice_lengths_A": [8.747, 5.592, 5.041], "face": "(010)", "cells_in_the_ending": 1, "outer_planes_before_relaxing": "B₂, B₂ at 0.5 Å, B₄C₃ at 1.4 Å, B₂ at 2.3 Å", "on_the_relaxed_bare_face": "each element's outermost atom lies at a depth of 0.0 Å for B and 1.3 Å for C", "note": "The lattice lengths are the unstrained crystal's, and the bare levels the strained film's.", "hse06_gap_eV": 3.78, "r2scan_rvv10_gap_without_spin_orbit_coupling_eV": 3.19, "spin_orbit_coupling_included": false, "bare_ionisation_energy_eV": 6.42, "bare_electron_affinity_eV": 2.64}, "fit": "2 cells of B₄C(010) on 1 of Zn₂SiO₄(11-20), with [100] along [1-10-1], in 74.6 Å² and 306 atoms; the film is strained by +1.1% and −4.6% in the plane and +1.1% along its normal", "values": {"valence_offset_eV": 1.94, "conduction_offset_eV": 0.87, "work_of_separation_J_per_m2": 3.37, "shortest_distance_across_A": 1.43, "interface_dipole_eV": -0.89, "alignment": "staggered (type II), with the lower conduction edge in Zn₂SiO₄ and the higher valence edge in B₄C"}, "standard_errors": {}, "definitions": {"valence_offset_eV": "The film's valence edge less the substrate's.", "conduction_offset_eV": "The film's conduction edge less the substrate's.", "work_of_separation_J_per_m2": "The energy to part the interface into two relaxed slabs, with the film still strained.", "shortest_distance_across_A": "The shortest distance between an atom of the substrate and one of the film.", "interface_dipole_eV": "How far joining raises the film's levels against the substrate's, from where a common vacuum level puts them."}, "search": ["the learned potential PET-MAD, with D3's dispersion, relaxed 32 placings of 2 pairs of endings, and has a work of separation of 3.31 J/m² for this one", "Zn₂SiO₄ ends, before relaxing and in one cell of its face, in O, O₂ at 0.4 Å, Zn₂Si at 1.2 Å, Zn₂Si at 1.6 Å", "B₄C ends, before relaxing and in one cell of its face, in B₂, B₂ at 0.5 Å, B₄C₃ at 1.4 Å, B₂ at 2.3 Å"], "other_endings": ["in the same DFT with B₄C ending in B, B₂ at 0.5 Å, B at 1.0 Å, B₄C₃ at 1.9 Å (the cut goes through a plane of B₂, and leaves it partly filled, with B), which ranks 0.80 J/m² behind: valence offset +2.72 eV, conduction offset +1.65 eV, dipole −0.16 eV and work of separation 2.05 J/m², with a bare ionisation energy of 6.38 eV for B₄C and B–O nearest across (its joined cell's furthest atom, of B, moved 2.15 Å; less sure, for states deep in a bare slab's gap, a rearranged joined cell and a rearranged bare slab)"], "bonding": "shortest distance across 1.43 Å (B–O, the film's atom first); contacts within 1.17 times their covalent radii and 0.7 Å of both atoms' shortest: B–O 8.0 per nm² at 1.43–1.55 Å, B–Zn 6.7 per nm² at 2.04–2.37 Å, C–Zn 2.7 per nm² at 2.07–2.08 Å", "structure": {"cell_A": [[8.61, 0.0, 0.0], [3.335, 8.661, 0.0], [0.0, 0.0, 50.4]], "symbols": "O O O Zn Zn Si Zn Si Zn O O O O O O O O O Zn Zn Si Si Zn Zn O O O O O O O O O Zn Si Zn Si Zn Zn O O O O O O Zn Zn Si Zn Si Zn O O O O O O O O O Zn Zn Si Si Zn Zn O O O O O O O O O Zn Si Zn Si Zn Zn O O O O O O Zn Zn Si Zn Si Zn O O O O O O O O O Zn Zn Si Si Zn Zn O O O O O O O O O Zn Si Zn Si Zn Zn O O O B B B B B B B B C C C B B B B B B B B B B B B C C C B B B B B B B B B B B B C C C B B B B B B B B B B B B C C C B B B B B B B B B B B B C C C B B B B B B B B B B B B C C C B B B B B B B B B B B B C C C B B B B B B B B B B B B C C C B B B B B B B B B B B B C C C B B B B B B B B B B B B C C C B B B B B B B B B B B B C C C B B B B B B B B B B B B C C C B B B B", "substrate_atoms": 126, "positions_from_the_learned_potential_A": [[4.06, 8.27, 6.64], [9.6, 6.92, 6.68], [8.68, 4.38, 6.54], [10.82, 8.16, 7.29], [8.24, 3.01, 7.64], [9.25, 5.58, 7.45], [3.7, 4.58, 8.09], [4.64, 7.5, 7.93], [2.53, 1.47, 8.49], [5.05, 5.88, 7.87], [6.01, 8.24, 8.51], [10.5, 4.94, 8.38], [4.01, 2.66, 8.37], [8.17, 5.96, 8.67], [3.31, 7.55, 8.88], [6.56, 3.19, 8.55], [5.83, 0.62, 8.5], [9.34, 2.07, 8.85], [6.49, 5.13, 8.99], [7.94, 7.85, 8.98], [5.45, 2.11, 9.02], [9.3, 2.24, 10.49], [10.29, 5.18, 10.29], [11.49, 8.02, 10.64], [5.24, 2.15, 10.65], [9.06, 3.77, 10.95], [8.2, 1.23, 11.12], [6.11, 5.15, 10.91], [9.96, 6.92, 11.03], [2.2, 1.71, 10.88], [7.56, 7.92, 10.96], [3.49, 4.74, 11.1], [4.5, 7.25, 11.38], [3.66, 2.84, 11.56], [4.74, 5.68, 11.63], [5.88, 8.57, 11.61], [8.73, 7.42, 11.96], [6.54, 1.64, 12.01], [7.59, 4.56, 12.03], [9.29, 8.66, 12.86], [8.29, 6.16, 12.92], [7.02, 3.11, 13.18], [4.93, 5.55, 13.24], [3.66, 2.5, 13.51], [2.65, 0.01, 13.57], [4.36, 4.1, 14.39], [5.41, 7.02, 14.42], [3.22, 1.24, 14.46], [6.17, 0.09, 14.8], [7.24, 3.01, 14.8], [8.39, 5.87, 14.87], [7.51, 1.45, 15.18], [8.51, 3.95, 15.24], [4.46, 0.77, 15.4], [9.87, 6.97, 15.45], [2.03, 1.71, 15.48], [5.86, 3.54, 15.49], [3.86, 7.43, 15.53], [2.96, 4.9, 15.54], [6.76, 6.51, 15.71], [0.49, 0.66, 16.0], [1.65, 3.53, 16.04], [2.69, 6.43, 16.05], [6.62, 6.56, 17.33], [4.32, 0.8, 17.34], [5.49, 3.67, 17.38], [2.55, 6.48, 17.67], [6.35, 8.09, 17.84], [5.45, 5.56, 17.85], [8.72, 0.79, 17.9], [3.95, 2.62, 17.9], [8.05, 6.03, 17.93], [1.51, 3.56, 17.98], [6.07, 0.38, 18.14], [7.07, 2.88, 18.2], [9.53, 7.13, 18.52], [7.34, 1.32, 18.58], [8.41, 4.24, 18.59], [2.76, 3.09, 18.92], [3.9, 5.97, 18.97], [1.62, 0.23, 18.99], [3.32, 4.33, 19.82], [2.31, 1.83, 19.87], [4.38, 7.44, 20.14], [7.57, 1.22, 20.2], [9.63, 6.83, 20.47], [8.63, 4.34, 20.52], [10.33, 8.43, 21.35], [8.05, 2.69, 21.38], [9.19, 5.57, 21.42], [3.54, 4.53, 21.74], [4.68, 7.4, 21.72], [2.4, 1.57, 21.95], [4.84, 5.88, 22.29], [6.01, 8.28, 21.99], [10.43, 5.2, 22.41], [3.88, 2.74, 22.28], [7.92, 5.95, 22.43], [3.37, 8.15, 22.35], [6.45, 3.24, 22.34], [5.46, 0.71, 21.99], [9.26, 2.54, 23.01], [6.38, 5.0, 23.19], [7.76, 7.88, 22.69], [5.32, 2.14, 22.73], [0.91, 1.73, 24.43], [10.05, 4.38, 24.1], [11.32, 7.73, 24.05], [5.4, 1.91, 24.33], [9.53, 2.98, 25.57], [8.33, 0.78, 25.01], [5.73, 4.87, 25.1], [9.38, 7.64, 23.98], [2.34, 1.1, 24.2], [7.33, 7.19, 25.71], [3.27, 4.02, 24.63], [3.75, 6.7, 25.23], [3.69, 1.97, 25.31], [4.15, 5.15, 25.32], [3.74, 8.25, 26.86], [8.93, 7.27, 25.45], [6.72, 1.77, 25.72], [6.45, 4.67, 26.92], [9.53, 8.4, 26.51], [9.62, 5.8, 25.73], [3.76, 4.84, 26.99], [5.47, 5.11, 43.85], [5.49, 3.48, 43.86], [6.81, 4.28, 43.34], [4.15, 4.32, 43.34], [6.34, 5.75, 42.54], [6.44, 2.77, 42.53], [4.63, 2.81, 42.55], [8.46, 6.44, 42.78], [4.61, 5.7, 42.52], [9.71, 5.93, 42.42], [7.2, 6.98, 42.42], [4.0, 4.3, 41.62], [6.95, 4.27, 41.6], [9.78, 5.12, 41.13], [7.17, 7.76, 41.11], [5.48, 3.41, 41.11], [5.48, 5.14, 41.09], [8.61, 8.6, 40.59], [8.33, 4.3, 40.58], [4.64, 1.34, 39.69], [8.11, 7.13, 39.68], [6.32, 7.22, 39.69], [4.13, 6.45, 39.68], [8.91, 5.68, 39.68], [5.45, 5.9, 39.69], [5.45, 2.67, 39.71], [8.32, 4.29, 38.8], [8.61, 8.6, 38.79], [5.47, 5.13, 38.31], [5.49, 3.42, 38.29], [7.16, 7.74, 38.27], [9.77, 5.13, 38.26], [6.95, 4.27, 37.77], [4.02, 4.29, 37.76], [6.3, 5.67, 36.87], [6.45, 2.8, 36.87], [4.66, 2.88, 36.87], [8.44, 6.43, 36.87], [4.61, 5.67, 36.87], [9.77, 5.9, 36.87], [7.12, 7.0, 36.87], [4.02, 4.29, 35.97], [6.95, 4.27, 35.96], [9.77, 5.13, 35.48], [7.16, 7.75, 35.46], [5.49, 3.41, 35.44], [5.47, 5.13, 35.43], [8.61, 8.6, 34.94], [8.32, 4.29, 34.94], [4.63, 1.34, 34.04], [8.12, 7.13, 34.04], [6.33, 7.21, 34.04], [4.13, 6.43, 34.04], [8.91, 5.67, 34.04], [5.46, 5.9, 34.04], [5.45, 2.67, 34.04], [8.32, 4.29, 33.14], [8.61, 8.6, 33.13], [5.47, 5.13, 32.65], [5.49, 3.42, 32.63], [7.16, 7.74, 32.61], [9.77, 5.13, 32.6], [6.95, 4.27, 32.12], [4.02, 4.29, 32.11], [6.32, 5.67, 31.22], [6.44, 2.78, 31.23], [4.63, 2.9, 31.22], [8.46, 6.53, 31.25], [4.62, 5.68, 31.2], [9.75, 5.91, 31.24], [7.11, 7.01, 31.21], [4.03, 4.31, 30.3], [6.95, 4.27, 30.34], [9.75, 5.15, 29.86], [7.13, 7.77, 29.82], [5.52, 3.41, 29.82], [5.51, 5.14, 29.75], [8.62, 8.6, 29.32], [8.32, 4.31, 29.35], [4.71, 1.38, 28.42], [8.03, 7.16, 28.45], [6.27, 7.22, 28.41], [4.13, 5.99, 27.95], [8.85, 5.73, 28.45], [5.56, 5.86, 28.38], [5.65, 2.58, 28.55], [8.3, 4.29, 27.62], [8.53, 8.59, 27.55], [7.07, 7.83, 26.99], [9.63, 5.18, 27.01], [8.11, 0.78, 43.85], [11.46, 7.82, 43.86], [4.17, 8.61, 43.34], [10.12, 8.65, 43.34], [8.98, 1.42, 42.54], [3.8, 7.1, 42.53], [10.6, 7.14, 42.55], [2.48, 2.11, 42.78], [7.24, 1.37, 42.52], [3.74, 1.6, 42.42], [1.22, 2.65, 42.42], [9.98, 8.63, 41.62], [4.32, 8.6, 41.6], [3.81, 0.79, 41.13], [9.81, 3.43, 41.11], [11.46, 7.74, 41.11], [8.12, 0.81, 41.09], [2.64, 4.27, 40.59], [5.69, 8.63, 40.58], [10.62, 5.67, 39.69], [2.14, 2.79, 39.68], [8.95, 2.89, 39.69], [6.77, 2.12, 39.68], [2.93, 1.35, 39.68], [8.08, 1.57, 39.69], [2.81, 7.0, 39.71], [5.69, 8.62, 38.8], [2.64, 4.27, 38.79], [8.11, 0.8, 38.31], [11.47, 7.75, 38.29], [9.8, 3.41, 38.27], [3.8, 0.8, 38.26], [4.31, 8.6, 37.77], [9.99, 8.62, 37.76], [8.94, 1.34, 36.87], [3.81, 7.13, 36.87], [10.63, 7.21, 36.87], [2.47, 2.1, 36.87], [7.24, 1.34, 36.87], [3.79, 1.57, 36.87], [1.15, 2.67, 36.87], [9.99, 8.62, 35.97], [4.31, 8.6, 35.96], [3.8, 0.8, 35.48], [9.8, 3.42, 35.46], [11.47, 7.74, 35.44], [8.11, 0.8, 35.43], [2.64, 4.27, 34.94], [5.69, 8.62, 34.94], [10.61, 5.67, 34.04], [2.14, 2.8, 34.04], [8.97, 2.88, 34.04], [6.77, 2.1, 34.04], [2.94, 1.34, 34.04], [8.1, 1.57, 34.04], [2.81, 7.0, 34.04], [5.69, 8.62, 33.14], [2.64, 4.27, 33.13], [8.11, 0.8, 32.65], [11.47, 7.75, 32.63], [9.8, 3.41, 32.61], [3.8, 0.8, 32.6], [4.31, 8.6, 32.12], [9.99, 8.62, 32.11], [8.92, 1.34, 31.2], [3.82, 7.13, 31.19], [10.65, 7.21, 31.2], [2.45, 2.09, 31.25], [7.23, 1.33, 31.22], [3.78, 1.58, 31.23], [1.13, 2.66, 31.21], [10.0, 8.6, 30.31], [4.3, 8.62, 30.29], [3.81, 0.82, 29.85], [9.79, 3.43, 29.83], [11.53, 7.7, 29.72], [8.06, 0.8, 29.74], [2.6, 4.29, 29.32], [2.34, 0.0, 29.31], [10.53, 5.75, 28.42], [2.13, 2.81, 28.4], [8.93, 2.87, 28.41], [6.87, 2.41, 27.67], [2.96, 1.4, 28.45], [7.94, 1.7, 28.49], [2.98, 6.87, 28.38], [2.33, 0.04, 27.56], [2.51, 4.32, 27.56], [9.72, 3.43, 26.93], [3.75, 0.93, 27.04]], "relaxed_positions_A": [[4.06, 8.27, 6.64], [9.6, 6.92, 6.68], [8.68, 4.38, 6.54], [10.82, 8.16, 7.29], [8.24, 3.01, 7.64], [9.25, 5.58, 7.45], [3.7, 4.58, 8.09], [4.64, 7.5, 7.93], [2.53, 1.47, 8.49], [5.05, 5.88, 7.87], [6.01, 8.24, 8.51], [10.5, 4.94, 8.38], [4.01, 2.66, 8.37], [8.17, 5.96, 8.67], [3.31, 7.55, 8.88], [6.56, 3.19, 8.55], [5.83, 0.62, 8.5], [9.34, 2.07, 8.85], [6.49, 5.13, 8.99], [7.94, 7.85, 8.98], [5.45, 2.11, 9.02], [9.3, 2.24, 10.49], [10.29, 5.18, 10.29], [11.49, 8.02, 10.64], [5.24, 2.15, 10.65], [9.06, 3.77, 10.95], [8.2, 1.23, 11.12], [6.11, 5.15, 10.91], [9.96, 6.92, 11.03], [2.2, 1.71, 10.88], [7.56, 7.92, 10.96], [3.49, 4.74, 11.1], [4.5, 7.25, 11.38], [3.66, 2.84, 11.56], [4.74, 5.68, 11.63], [5.88, 8.57, 11.61], [8.73, 7.42, 11.96], [6.54, 1.64, 12.01], [7.59, 4.56, 12.03], [9.29, 8.66, 12.86], [8.29, 6.16, 12.92], [7.02, 3.11, 13.18], [4.93, 5.55, 13.24], [3.66, 2.5, 13.51], [2.65, 0.01, 13.57], [4.36, 4.1, 14.39], [5.41, 7.02, 14.42], [3.22, 1.24, 14.46], [6.17, 0.09, 14.8], [7.24, 3.01, 14.8], [8.39, 5.87, 14.87], [7.51, 1.45, 15.18], [8.51, 3.95, 15.24], [4.46, 0.77, 15.4], [9.87, 6.97, 15.45], [2.03, 1.71, 15.48], [5.86, 3.54, 15.49], [3.86, 7.43, 15.53], [2.96, 4.9, 15.54], [6.76, 6.51, 15.71], [0.49, 0.66, 16.0], [1.65, 3.53, 16.04], [2.69, 6.43, 16.05], [6.62, 6.56, 17.33], [4.32, 0.8, 17.34], [5.49, 3.67, 17.38], [2.55, 6.48, 17.67], [6.35, 8.09, 17.84], [5.45, 5.56, 17.85], [8.72, 0.79, 17.9], [3.95, 2.62, 17.9], [8.05, 6.03, 17.93], [1.51, 3.56, 17.98], [6.07, 0.38, 18.14], [7.07, 2.88, 18.2], [9.53, 7.13, 18.52], [7.34, 1.32, 18.58], [8.41, 4.24, 18.59], [2.76, 3.09, 18.92], [3.9, 5.97, 18.97], [1.62, 0.23, 18.99], [3.32, 4.33, 19.82], [2.31, 1.83, 19.87], [4.38, 7.44, 20.14], [7.57, 1.22, 20.2], [9.63, 6.83, 20.47], [8.63, 4.34, 20.52], [10.33, 8.43, 21.35], [8.05, 2.69, 21.38], [9.19, 5.57, 21.42], [3.55, 4.53, 21.74], [4.68, 7.4, 21.72], [2.38, 1.57, 21.98], [4.85, 5.88, 22.28], [6.01, 8.29, 21.99], [10.43, 5.21, 22.4], [3.87, 2.73, 22.28], [7.93, 5.95, 22.43], [3.37, 8.15, 22.35], [6.45, 3.24, 22.35], [5.45, 0.71, 21.99], [9.28, 2.57, 22.99], [6.38, 5.01, 23.18], [7.75, 7.89, 22.69], [5.31, 2.15, 22.74], [0.89, 1.75, 24.42], [10.05, 4.43, 24.11], [11.35, 7.74, 24.08], [5.37, 1.91, 24.34], [9.53, 2.99, 25.57], [8.26, 0.85, 24.94], [5.72, 4.83, 25.09], [9.37, 7.64, 23.98], [2.32, 1.08, 24.23], [7.33, 7.19, 25.74], [3.25, 4.0, 24.63], [3.78, 6.68, 25.18], [3.66, 2.01, 25.33], [4.14, 5.14, 25.31], [3.61, 8.41, 27.15], [8.93, 7.28, 25.46], [6.68, 1.71, 25.71], [6.42, 4.68, 26.92], [9.52, 8.44, 26.51], [9.6, 5.81, 25.77], [3.75, 4.85, 26.99], [5.47, 5.11, 43.88], [5.49, 3.48, 43.89], [6.81, 4.27, 43.37], [4.14, 4.31, 43.37], [6.34, 5.75, 42.57], [6.44, 2.76, 42.56], [4.63, 2.8, 42.58], [8.45, 6.44, 42.8], [4.6, 5.7, 42.54], [9.71, 5.92, 42.44], [7.19, 6.97, 42.45], [4.0, 4.29, 41.65], [6.95, 4.27, 41.63], [9.77, 5.12, 41.15], [7.17, 7.75, 41.14], [5.48, 3.41, 41.14], [5.48, 5.13, 41.12], [8.61, 8.59, 40.62], [8.32, 4.29, 40.61], [4.64, 1.33, 39.72], [8.11, 7.12, 39.71], [6.31, 7.21, 39.72], [4.13, 6.45, 39.7], [8.9, 5.67, 39.71], [5.44, 5.89, 39.72], [5.45, 2.67, 39.73], [8.32, 4.29, 38.82], [8.61, 8.6, 38.82], [5.47, 5.12, 38.33], [5.49, 3.41, 38.32], [7.16, 7.74, 38.3], [9.77, 5.12, 38.28], [6.94, 4.27, 37.8], [4.02, 4.29, 37.79], [6.3, 5.67, 36.89], [6.45, 2.79, 36.89], [4.66, 2.87, 36.89], [8.44, 6.43, 36.9], [4.6, 5.66, 36.89], [9.76, 5.9, 36.89], [7.12, 6.99, 36.89], [4.01, 4.29, 36.0], [6.94, 4.27, 35.99], [9.77, 5.12, 35.51], [7.16, 7.74, 35.49], [5.49, 3.41, 35.47], [5.47, 5.12, 35.46], [8.61, 8.6, 34.97], [8.32, 4.29, 34.96], [4.63, 1.34, 34.07], [8.11, 7.12, 34.07], [6.33, 7.2, 34.07], [4.13, 6.43, 34.07], [8.91, 5.66, 34.07], [5.46, 5.9, 34.07], [5.45, 2.66, 34.07], [8.32, 4.29, 33.17], [8.61, 8.6, 33.16], [5.47, 5.12, 32.68], [5.49, 3.41, 32.66], [7.16, 7.74, 32.64], [9.77, 5.12, 32.63], [6.94, 4.27, 32.14], [4.02, 4.29, 32.14], [6.32, 5.66, 31.24], [6.42, 2.78, 31.24], [4.62, 2.9, 31.24], [8.43, 6.47, 31.25], [4.61, 5.67, 31.23], [9.74, 5.91, 31.26], [7.11, 7.0, 31.24], [4.02, 4.31, 30.32], [6.95, 4.26, 30.36], [9.76, 5.14, 29.89], [7.12, 7.77, 29.85], [5.5, 3.42, 29.83], [5.52, 5.14, 29.76], [8.62, 8.58, 29.35], [8.32, 4.3, 29.38], [4.75, 1.35, 28.47], [8.02, 7.14, 28.46], [6.24, 7.24, 28.42], [4.11, 6.01, 27.95], [8.83, 5.69, 28.47], [5.54, 5.87, 28.37], [5.69, 2.57, 28.55], [8.28, 4.23, 27.62], [8.52, 8.59, 27.57], [7.06, 7.83, 27.0], [9.62, 5.16, 27.04], [8.11, 0.78, 43.88], [11.46, 7.81, 43.89], [4.17, 8.6, 43.37], [10.12, 8.64, 43.37], [8.98, 1.42, 42.57], [3.8, 7.09, 42.56], [10.6, 7.13, 42.58], [2.48, 2.11, 42.8], [7.24, 1.37, 42.54], [3.74, 1.59, 42.44], [1.22, 2.64, 42.45], [9.97, 8.62, 41.65], [4.31, 8.6, 41.63], [3.8, 0.79, 41.15], [9.8, 3.42, 41.14], [11.45, 7.74, 41.14], [8.11, 0.8, 41.12], [2.64, 4.26, 40.62], [5.69, 8.62, 40.61], [10.61, 5.66, 39.72], [2.14, 2.79, 39.71], [8.95, 2.88, 39.72], [6.76, 2.12, 39.7], [2.93, 1.34, 39.71], [8.08, 1.56, 39.72], [2.81, 7.0, 39.73], [5.68, 8.62, 38.82], [2.64, 4.27, 38.82], [8.1, 0.79, 38.33], [11.46, 7.74, 38.32], [9.79, 3.41, 38.3], [3.8, 0.79, 38.28], [4.3, 8.6, 37.8], [9.99, 8.62, 37.79], [8.94, 1.34, 36.89], [3.81, 7.12, 36.89], [10.63, 7.2, 36.89], [2.46, 2.1, 36.9], [7.24, 1.33, 36.89], [3.79, 1.57, 36.89], [1.14, 2.66, 36.89], [9.99, 8.62, 36.0], [4.3, 8.6, 35.99], [3.8, 0.79, 35.51], [9.79, 3.41, 35.49], [11.46, 7.74, 35.47], [8.1, 0.79, 35.46], [2.64, 4.27, 34.97], [5.68, 8.62, 34.96], [10.6, 5.67, 34.07], [2.14, 2.79, 34.07], [8.96, 2.87, 34.07], [6.77, 2.1, 34.07], [2.94, 1.33, 34.07], [8.1, 1.57, 34.07], [2.81, 6.99, 34.07], [5.68, 8.62, 33.17], [2.64, 4.27, 33.16], [8.1, 0.79, 32.68], [11.46, 7.74, 32.66], [9.79, 3.41, 32.64], [3.8, 0.79, 32.63], [4.3, 8.6, 32.14], [9.99, 8.62, 32.14], [8.94, 1.33, 31.23], [3.8, 7.12, 31.23], [10.62, 7.21, 31.23], [2.44, 2.11, 31.25], [7.22, 1.32, 31.24], [3.77, 1.58, 31.26], [1.13, 2.66, 31.24], [10.0, 8.59, 30.33], [4.3, 8.61, 30.33], [3.83, 0.81, 29.89], [9.77, 3.41, 29.85], [11.51, 7.68, 29.77], [8.07, 0.79, 29.76], [2.59, 4.28, 29.33], [2.34, -0.01, 29.35], [10.54, 5.74, 28.44], [2.13, 2.8, 28.42], [8.94, 2.84, 28.42], [6.93, 2.51, 27.72], [2.98, 1.39, 28.49], [7.98, 1.62, 28.42], [2.95, 6.88, 28.4], [2.33, 0.08, 27.59], [2.51, 4.33, 27.56], [9.73, 3.41, 26.93], [3.77, 0.96, 27.06]], "largest_force_eV_per_A": 0.14}, "notes_on_the_results": {"warnings": ["The slab of B₄C carries a field, by which its levels are put 0.13 eV higher at the interface than in its middle. The values are less sure for that.", "Alone, the slab of B₄C has states deep in its gap, as a face that isn't fully reconstructed does. Its bare levels, the dipole and the work may therefore be far from a real surface's, and so may the line-up where the crystals hardly bond.", "The joined cell has next to no gap in r²SCAN, so the offsets depend on how the states there are filled.", "The joined cell has rearranged, moving an atom of Zn in Zn₂SiO₄ by 2.7 Å, and another search could end elsewhere.", "The crystals have begun to react or mix, and the values include that. These atoms have lost at least half of their shortest bonds to their own crystal, and are bonded to the other: 1 Zn of Zn₂SiO₄ (from O to C) and 1 Zn of Zn₂SiO₄ (from O to B)."]}, "run_times": ["structure search with the learned potential PET-MAD and D3 (306 atoms): 1,264 s on 16 vCPUs (Intel Xeon).", "r²SCAN+rVV10 potentials and edges of a bulk crystal in our DFT code, 2 runs (15 to 42 atoms): 5 to 16 s each on 16 vCPUs (AMD EPYC, Intel Xeon).", "HSE06 band edges of a bulk crystal in our DFT code (42 atoms): 19 s on 60 vCPUs (AMD EPYC).", "HSE06 band edges of a bulk crystal in our DFT code (15 atoms): 6 s on 16 vCPUs (AMD EPYC).", "r²SCAN+rVV10 relaxation of a slab in our DFT code, 5 runs (126 to 306 atoms): 111 to 1,615 s each on 16 vCPUs (Intel Xeon).", "r²SCAN+rVV10 single point of a slab in our DFT code, 2 runs (306 atoms): 275 to 513 s each on 60 vCPUs (Intel Xeon).", "r²SCAN+rVV10 single point of a slab in our DFT code, 3 runs (126 to 180 atoms): 131 to 148 s each on 16 vCPUs (Intel Xeon)."]}